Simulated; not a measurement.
{"material": "amorphous Si₇₃La₂₇ oxynitride with 38% N", "family": "silicate, aluminate and oxynitride glasses", "design": {"Al": 0, "Mg": 0, "Sr": 0, "La": 27, "Y": 0, "Sc": 0, "Ta": 0, "Ti": 0, "nitrogen": 38}, "nominal_atomic_percent": {"Si": 28.43, "La": 10.52, "O": 37.85, "N": 23.2}, "method": "One small cell of this glass, which a learned potential quenched from the melt. r²SCAN in the DFT code relaxed the atoms without spin, in a cell whose volume the potential had set, and HSE06 was run on the result. A gap lies between a cell's highest filled and lowest empty levels at Γ, so tail and defect states count. The formation energy is from the elements' crystals and O₂ and N₂ molecules, with no correction. The quench is many orders of magnitude faster than any real melt's, and the glass has no hydrogen or pores, so a deposited film may be denser or lighter. This composition may crystallise, unmix or lose nitrogen when it is really melted.", "check_against_measurements": "None of these values has been checked against measurements.", "atoms_in_the_cell": {"La": 8, "N": 18, "O": 29, "Si": 22}, "shows_crystalline_order": false, "formation_energy_ev_per_atom": -2.346, "r2scan_gap_ev": 2.98, "hse06_gap_ev": 3.923, "relaxation": {"converged": true, "steps": 8, "energy_change_ev": -0.147, "largest_force_left_ev_per_angstrom": 0.034}, "structure_from_the_learned_potential": {"cubic_cell_side_angstrom": 10.147, "positions_angstrom": {"La": [[6.753, 5.262, 8.778], [5.371, 3.372, 5.522], [1.357, 8.677, 8.968], [2.178, 2.244, 7.928], [10.073, 7.757, 3.662], [3.48, 6.507, 6.813], [8.742, 0.267, 7.007], [5.48, 8.761, 2.582]], "N": [[4.959, 9.554, 0.389], [1.272, 5.599, 1.573], [4.429, 8.678, 7.863], [2.932, 6.392, 9.576], [6.774, 7.707, 9.317], [4.597, 2.071, 1.518], [1.623, 8.216, 1.16], [3.84, 2.066, 4.328], [5.531, 8.445, 5.255], [9.02, 6.308, 10.005], [3.851, 6.789, 2.205], [3.08, 9.877, 2.981], [0.301, 0.08, 2.333], [6.194, 6.184, 3.669], [9.223, 8.077, 7.865], [7.18, 4.044, 1.656], [2.28, 3.558, 9.952], [8.883, 6.027, 2.689]], "O": [[8.779, 5.405, 7.171], [3.774, 5.471, 4.763], [8.076, 7.228, 5.448], [5.932, 5.965, 6.49], [9.166, 9.173, 0.029], [2.095, 3.075, 2.438], [9.387, 2.21, 3.773], [0.505, 6.964, 5.827], [6.625, 0.2, 8.537], [6.264, 2.94, 7.617], [5.108, 0.914, 6.672], [0.647, 0.522, 7.998], [9.466, 9.845, 4.837], [4.874, 4.484, 0.092], [9.094, 2.893, 6.37], [7.709, 4.169, 4.39], [3.791, 4.441, 7.857], [4.345, 1.582, 9.043], [7.165, 1.744, 5.199], [6.685, 2.611, 10.05], [0.921, 4.067, 7.517], [7.812, 9.467, 2.27], [3.191, 9.806, 5.719], [9.808, 3.866, 1.096], [8.742, 3.497, 8.978], [2.46, 0.54, 0.453], [1.416, 1.169, 4.675], [8.8, 1.521, 0.822], [4.638, 4.14, 2.788]], "Si": [[9.698, 5.664, 1.232], [6.418, 6.988, 5.287], [3.664, 2.743, 2.807], [2.944, 0.622, 4.393], [7.5, 5.131, 3.018], [1.429, 3.923, 1.19], [8.285, 3.027, 0.48], [4.122, 0.847, 0.4], [5.685, 3.35, 1.029], [2.53, 6.757, 1.106], [8.47, 7.797, 9.426], [4.489, 5.743, 3.317], [9.494, 3.973, 7.575], [5.634, 8.941, 9.091], [8.35, 2.749, 4.882], [9.245, 6.923, 6.632], [4.686, 9.453, 6.367], [8.944, 10.146, 1.367], [0.059, 0.805, 3.886], [3.373, 4.749, 9.447], [5.716, 1.517, 8.109], [1.928, 9.743, 1.787]]}}, "structure_relaxed_by_dft": {"cubic_cell_side_angstrom": 10.147, "positions_angstrom": {"La": [[6.707, 5.335, 8.782], [5.387, 3.362, 5.498], [1.395, 8.667, 8.95], [2.142, 2.239, 7.947], [10.144, 7.698, 3.655], [3.428, 6.532, 6.819], [8.708, 0.201, 6.988], [5.504, 8.723, 2.528]], "N": [[4.965, 9.589, 0.377], [1.265, 5.632, 1.569], [4.433, 8.669, 7.847], [2.954, 6.402, 9.574], [6.775, 7.743, 9.351], [4.56, 2.1, 1.514], [1.651, 8.231, 1.117], [3.817, 2.052, 4.33], [5.644, 8.498, 5.27], [9.002, 6.321, 10.012], [3.872, 6.776, 2.193], [3.113, 9.888, 2.936], [0.31, 0.057, 2.331], [6.187, 6.155, 3.713], [9.221, 8.069, 7.87], [7.167, 4.041, 1.66], [2.284, 3.59, 9.971], [8.877, 6.013, 2.68]], "O": [[8.765, 5.403, 7.188], [3.743, 5.549, 4.783], [8.124, 7.188, 5.441], [5.944, 6.007, 6.525], [9.196, 9.179, 0.026], [2.062, 3.094, 2.452], [9.418, 2.176, 3.819], [0.551, 6.939, 5.881], [6.607, 0.211, 8.488], [6.228, 2.967, 7.614], [5.053, 0.946, 6.671], [0.641, 0.518, 7.948], [9.454, 9.783, 4.813], [4.888, 4.495, 0.091], [9.083, 2.899, 6.392], [7.715, 4.141, 4.391], [3.788, 4.463, 7.853], [4.334, 1.595, 9.043], [7.185, 1.724, 5.202], [6.672, 2.566, 10.069], [0.885, 4.061, 7.571], [7.806, 9.505, 2.251], [3.251, 9.72, 5.649], [9.801, 3.884, 1.077], [8.695, 3.515, 8.991], [2.446, 0.556, 0.417], [1.421, 1.059, 4.697], [8.806, 1.526, 0.804], [4.607, 4.142, 2.837]], "Si": [[9.687, 5.657, 1.218], [6.451, 7.007, 5.308], [3.632, 2.756, 2.815], [2.959, 0.585, 4.376], [7.499, 5.129, 3.035], [1.42, 3.947, 1.199], [8.257, 3.024, 0.472], [4.106, 0.867, 0.397], [5.675, 3.341, 1.017], [2.551, 6.773, 1.099], [8.472, 7.812, 9.444], [4.472, 5.75, 3.342], [9.465, 3.975, 7.598], [5.626, 8.959, 9.087], [8.365, 2.734, 4.901], [9.267, 6.902, 6.646], [4.724, 9.453, 6.356], [8.957, 10.146, 1.358], [0.059, 0.756, 3.895], [3.383, 4.759, 9.442], [5.696, 1.537, 8.103], [1.936, 9.754, 1.766]]}}, "run_times": ["a learned potential's quench at 7 K/ps in LAMMPS, 4 melts to a run, 4 runs (398 to 403 atoms): 3,408 to 3,548 s each on 4 vCPUs (Intel Xeon).", "a learned potential's quench of 6 small cells in LAMMPS (82 atoms): 310 s on 4 vCPUs (AMD EPYC).", "r²SCAN relaxation, 6 runs (77 to 82 atoms): 46 to 89 s each on 16 vCPUs (AMD EPYC).", "r²SCAN single point, 6 runs (77 to 82 atoms): 6 to 20 s each on 16 vCPUs (AMD EPYC).", "HSE06 single point, 6 runs (77 to 82 atoms): 14 to 23 s each on 16 vCPUs (AMD EPYC, Intel Xeon)."]}